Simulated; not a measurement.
{"title": "Ordered monolayers of R–OH (R = octyl) on bare hexagonal La₂O₃(0001)", "method": "Plane-wave PAW DFT in VASP 6.6.1, at 0 K with no vibrations. rev-vdW-DF2 relaxed the structures, and r²SCAN+rVV10, optB88-vdW and BEEF-vdW are single points on those. The three vdW-DFs use VASP's recommended PAW datasets at 500 eV, and r²SCAN+rVV10 harder ones at 600 eV. The single points have real-space projectors, a dipole correction and on a metal a finer mesh of k-points than the relaxations. Smearing is Gaussian, of 0.15 eV on a metal and otherwise 0.03, and energies are extrapolated to none. At each density, rigid molecules with extended chains were packed from random starts, the learned potential PET-MAD-S with D3 relaxed and varied the best of those, and DFT relaxed the lowest few. The free molecule is the lowest of up to four conformers, with its chain extended. A second search on the potential began from the lowest arrangements of the heads and their protons that it had found with ethyl tails.", "known_errors": "This kind of calculation missed our marks against measured monolayers, each of which was compared at its measured density, or else at the one with the lowest energy per molecule. For 33 layers the change of work function was off by 0.5 to 0.6 eV (69 to 87%, by the functional), mostly too negative, which is about as poor as guessing one value. Only 8 of those were measured from a clean face, and there rev-vdW-DF2 was off by 0.4 eV (56%). The tilts of 22 were off by 23° (109%), mostly too large. The thicknesses of 13 were off by 18%, and the densities of 18 by 19%, both mostly too small. The energies are unchecked. A second, harder search of 55 random layers found a packing over 0.1 eV lower for 3 of them, by up to 0.3 eV (16%). It moved their changes of work function, which depend strongly on the packing, by about 0.14 eV (12%) on average, and by up to 1.6 eV. Finer k-points moved 16 layers' energies by at most 0.02 eV (0.3% on average). The layer is a perfect crystal with at most three molecules in its cell, on a flat face. So small a cell can space the heads unevenly, which overstates a layer's crowding. A real layer has disordered chains, domains and pinholes, and may rebuild the face, as thiolates do on Cu, Ag and Au by binding adatoms. The search started from the stated form of the head, with acidic protons free to move, so another form may be lower. No barrier to forming the layer, or to its falling apart, was calculated. The energies leave out the entropy that a gas loses on binding, and any solvent, so they don't by themselves say which density forms. ", "face": {"name": "bare hexagonal La₂O₃(0001)", "made": "The slab was cut from the bulk crystal, with 2 layers of five planes, of which the lowest is held. Its back is bare and relaxed. It keeps the lattice constants of r²SCAN+rVV10, and was relaxed again in each layer's own cell."}, "molecule": {"formula": "C₈H₁₈O", "smiles": "OCCCCCCCC", "R": "octyl"}, "equation": "R–OH → RO* + H*", "notation": "* marks what is on the face, and a negative energy is downhill from the clean face and the gas. The H* is on one of the face's anions. A tilt is from the face's normal, and the thickness runs from the clean face's highest atom to each molecule's highest, both other than H, and is averaged over the cell's molecules. The change of work function is that of the vacuum level over the face, against that under the slab. It leaves out band bending.", "layers": [{"molecules_per_nm²": 4.99, "area_per_molecule_Å²": 20.0, "molecules_in_the_cell": 2, "k_points": "3×3", "energy_of_the_equation_per_molecule_eV": {"rev-vdW-DF2": -1.64, "r²SCAN+rVV10": -1.87, "optB88-vdW": -1.98}, "energy_per_area_in_rev-vdW-DF2_eV_per_nm²": -8.2, "thickness_Å": 8.8, "gauche_bonds_within_the_cell's_tails": 0, "each_molecule's_bonds_to_the_face_Å": ["O–La 2.50, O–La 2.61, O–La 2.98", "O–La 2.47, O–La 2.50, O–La 2.74"], "packings_relaxed_with_the_potential": 421, "DFT's_other_packings_above_it_eV_per_molecule": [0.02, 0.14], "notes_on_the_results": {"doubts": ["One of the face's O has moved by 1.1 Å under the layer, and the values include that change of the face."]}}, {"molecules_per_nm²": 3.74, "area_per_molecule_Å²": 26.7, "molecules_in_the_cell": 2, "k_points": "3×3", "energy_of_the_equation_per_molecule_eV": {"rev-vdW-DF2": -1.76, "r²SCAN+rVV10": -1.99, "optB88-vdW": -2.09}, "energy_per_area_in_rev-vdW-DF2_eV_per_nm²": -6.6, "thickness_Å": 7.5, "gauche_bonds_within_the_cell's_tails": 0, "each_molecule's_bonds_to_the_face_Å": ["O–La 2.51, O–La 2.74, O–La 2.77", "O–La 2.51, O–La 2.74, O–La 2.77"], "packings_relaxed_with_the_potential": 422, "DFT's_other_packings_above_it_eV_per_molecule": [0.09, 0.09], "notes_on_the_results": {"doubts": ["One of the face's O has moved by 1.1 Å under the layer, and the values include that change of the face."]}}, {"molecules_per_nm²": 2.99, "area_per_molecule_Å²": 33.4, "molecules_in_the_cell": 2, "k_points": "2×3", "energy_of_the_equation_per_molecule_eV": {"rev-vdW-DF2": -1.68, "r²SCAN+rVV10": -1.86, "optB88-vdW": -2.0}, "energy_per_area_in_rev-vdW-DF2_eV_per_nm²": -5.0, "thickness_Å": 6.8, "gauche_bonds_within_the_cell's_tails": 0, "each_molecule's_bonds_to_the_face_Å": ["O–La 2.46, O–La 2.68, O–La 2.71", "O–La 2.42, O–La 2.67, O–La 2.75"], "packings_relaxed_with_the_potential": 391, "DFT's_other_packings_above_it_eV_per_molecule": [0.01, 0.04], "notes_on_the_results": {"doubts": ["One of the face's O has moved by 2.2 Å under the layer, and the values include that change of the face."]}}], "between_the_densities": {"molecules_per_nm²_with_the_lowest_energy_per_molecule": {"rev-vdW-DF2": 3.74, "r²SCAN+rVV10": 3.74, "optB88-vdW": 3.74, "BEEF-vdW": 2.99}, "one_density_is_within_0.05_eV_of_the_lowest_in_every_method": false, "energy_of_each_added_molecule_eV": {"from 2.99 to 3.74 per nm²": {"rev-vdW-DF2": -2.1, "r²SCAN+rVV10": -2.5, "optB88-vdW": -2.5, "BEEF-vdW": -1.1}}, "note": "An added molecule's energy is a small difference between two layers, which magnifies their errors several times."}, "structure_of_one_layer": {"molecules_per_nm²": 4.99, "cell_Å": [[-5.893, -3.402, 0.0], [0.0, -6.805, 0.0], [0.0, 0.0, 42.0]], "atoms_Å": ["O -1.97 -5.67 1.00 held", "La -3.93 -4.54 1.60 held", "O -3.93 -6.80 3.11 held", "La -1.97 -5.67 4.59 held", "O -3.93 -4.54 5.24 held", "O -2.03 -5.68 7.03", "La -3.94 -4.56 7.73", "O -4.22 -7.02 9.35", "La -2.12 -6.00 10.99", "O -3.67 -4.30 10.23", "O -0.00 -2.27 1.00 held", "La -1.97 -1.14 1.60 held", "O -1.97 -3.40 3.11 held", "La -0.00 -2.27 4.59 held", "O -1.97 -1.14 5.24 held", "O 0.01 -2.21 7.03", "La -1.96 -1.13 7.72", "O -1.54 -3.28 9.06", "La 0.08 -2.10 10.82", "O -2.14 -1.48 11.11", "O -3.93 -2.27 1.00 held", "La -0.00 -4.54 1.60 held", "O -0.00 -6.80 3.11 held", "La -3.93 -2.27 4.59 held", "O -0.00 -4.54 5.24 held", "O -3.90 -2.32 7.09", "La 0.00 -4.56 7.69", "O -0.33 0.24 9.35", "La -4.29 -2.11 10.87", "O -0.62 -4.25 11.82", "O 1.84 -3.03 12.50", "C 1.77 -3.21 13.91", "C 3.16 -3.25 14.55", "C 3.19 -3.30 16.09", "C 4.61 -3.27 16.67", "C 4.70 -3.29 18.21", "C 6.15 -3.27 18.72", "C 6.27 -3.29 20.25", "C 7.72 -3.27 20.75", "H 1.17 -2.41 14.38", "H 1.23 -4.15 14.17", "H 3.70 -2.35 14.21", "H 3.72 -4.10 14.12", "H 2.66 -4.20 16.45", "H 2.61 -2.45 16.50", "H 5.18 -4.13 16.28", "H 5.14 -2.38 16.30", "H 4.16 -2.42 18.63", "H 4.19 -4.18 18.60", "H 6.69 -4.13 18.30", "H 6.67 -2.38 18.32", "H 5.73 -2.42 20.67", "H 5.76 -4.18 20.65", "H 8.29 -4.14 20.38", "H 8.25 -2.37 20.41", "H 7.77 -3.29 21.85", "O 0.11 -0.12 12.29", "C 0.48 0.03 13.64", "C 1.99 0.10 13.87", "C 2.30 0.11 15.36", "C 3.79 0.15 15.69", "C 4.04 0.12 17.19", "C 5.51 0.14 17.58", "C 5.73 0.12 19.10", "C 7.20 0.13 19.49", "H 0.01 0.95 14.08", "H 0.07 -0.81 14.25", "H 2.44 1.00 13.42", "H 2.46 -0.77 13.37", "H 1.84 -0.78 15.83", "H 1.80 0.97 15.83", "H 4.30 -0.71 15.21", "H 4.25 1.05 15.25", "H 3.52 0.98 17.66", "H 3.56 -0.78 17.62", "H 6.03 -0.73 17.12", "H 6.00 1.03 17.15", "H 5.21 0.98 19.55", "H 5.23 -0.77 19.52", "H 7.73 -0.74 19.07", "H 7.70 1.03 19.10", "H 7.34 0.12 20.58", "H -2.28 -3.56 9.67", "H -0.36 -4.24 12.77"]}, "run_times": ["rev-vdW-DF2 relaxation of a molecule in VASP, with the learned potential PET-MAD-S choosing the steps, 2 runs (27 atoms): 233 to 370 s each on 32 vCPUs (AMD EPYC).", "single points of a molecule in VASP, in rev-vdW-DF2, optB88-vdW, BEEF-vdW (27 atoms): 374 s on 32 vCPUs (AMD EPYC).", "single points of a molecule in VASP, in r²SCAN+rVV10 (27 atoms): 314 s on 32 vCPUs (Intel Xeon).", "search over packings with the learned potential PET-MAD-S and D3, 21 runs (48 to 104 atoms): 273 to 875 s each on 32 vCPUs (AMD EPYC, Intel Xeon).", "rev-vdW-DF2 relaxation in VASP, with the learned potential PET-MAD-S choosing the steps, 9 runs (84 to 104 atoms): 801 to 1,988 s each on 32 vCPUs (AMD EPYC, Intel Xeon).", "rev-vdW-DF2 relaxation in VASP, with the learned potential PET-MAD-S choosing the steps, 7 runs (30 to 50 atoms): 611 to 5,159 s each on 16 vCPUs (AMD EPYC, Intel Xeon).", "single points in VASP, in rev-vdW-DF2, optB88-vdW, BEEF-vdW, 3 runs (84 to 104 atoms): 1,161 to 2,190 s each on 32 vCPUs (AMD EPYC).", "single points in VASP, in r²SCAN+rVV10, 6 runs (30 to 104 atoms): 1,063 to 3,815 s each on 32 vCPUs (AMD EPYC, Intel Xeon).", "single points in VASP, in rev-vdW-DF2, with spin, 3 runs (84 to 104 atoms): 793 to 1,695 s each on 32 vCPUs (AMD EPYC, Intel Xeon).", "single points in VASP, in rev-vdW-DF2, optB88-vdW, BEEF-vdW, 3 runs (30 to 50 atoms): 1,210 to 2,765 s each on 16 vCPUs (AMD EPYC, Intel Xeon)."]}